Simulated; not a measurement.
{"reaction": "Al(CH3)2Cl + AlCl3 → Al(CH3)Cl2 + Al(CH3)Cl2", "what": "Exchange of ligands in the gas: CH3 on Al changes places with Cl on the Al of AlCl3.", "about": "One reaction of two uncharged molecules in the gas. The first is a precursor for atomic layer or chemical vapour deposition, a fragment of one or the product of its earlier exchanges, and the other a co-reactant, etchant, by-product or radical that it may meet. Such reactions run where doses overlap, and are only analogues of those on a surface. The reaction was listed by rule, so the same pair may react faster in another way, and its molecules may never have been made. Each is taken as a monomer, though some, such as BH3 and many of Al's, dimerise. Formulas show which atoms are joined, and no multiple bonds.", "method": {"program": "PySCF 2.15.1, in Gaussian basis sets with density fitting. Elements beyond Kr have scalar-relativistic core potentials, and lighter ones no relativity.", "search": "The learned potential OrbMol-v2 searched each molecule's shapes, conformers and spins. It sought the path from random guesses with the bonds half made, and by drawing the free molecules together, and followed each saddle down on both sides. Isomers of one complex are taken to interconvert freely.", "structures": "The lowest few forms of each molecule and the lowest path's saddles were relaxed in ωB97X-D3(BJ), in def2-TZVP with def2-SVP on C and H. So were that path's intermediates, and the reactants' complex and the deepest one where the potential binds them by over 34 kJ/mol, in one whole spin. That functional also gave the harmonic vibrations (by finite differences), the dipoles, the Mayer bond orders and the Hirshfeld charges, whose free atoms are spherical, spin-restricted Hartree–Fock ones.", "energies": "Single points on those structures in def2-TZVPD, with no counterpoise correction. ωB97M-V is the main method, and each molecule has the spin that is lowest in it. Open shells are unrestricted, and so is a singlet saddle, pair's complex or molecule with a partly filled d shell, where ωB97X-D3(BJ) finds that lower. Those states were tested for stability only in that functional, from which the others start. The d⁰ molecules of Cr, Ru and Os were tested too, unless a doubt says otherwise, but are taken as open shells only where all four functionals prefer that by 8 kJ/mol or more, since exact exchange favours it. Other singlet molecules are restricted and untested. r²SCAN has no exact exchange, and usually puts barriers too low. Spin–orbit coupling is left out, but for the levels of free O, OH and halogen atoms, which are from separate first-order PBE0 runs in our DFT code.", "CCSD(T)": "On restricted Hartree–Fock orbitals with a frozen core, in def2-TZVPP, plus MP2's change on going to def2-QZVPP. It isn't extrapolated to a complete basis. Transition metals' outer s and p shells, and the d shells of Ga to Br and In to I, are correlated in these valence bases with no counterpoise correction, which overbinds their saddles and complexes (by up to 26 kJ/mol, or 39%, in a few tests in MP2).", "thermal_terms": "Ideal gases at 1 bar, of rigid rotors with unscaled harmonic vibrations, each in one conformer. The entropy of modes under about 100 cm⁻¹ is damped by Grimme's formula. All the methods share these terms.", "rates": "Transition-state theory from the free reactants over each saddle, with Eckart's tunnelling. That is in series with their meeting, as hard spheres 5 Å across, and with the products' parting, by detailed balance with such a meeting (or for a single product, with its falling apart at kT/h). They're forward rates, in the limit of high pressure, with any complex in a steady state. An error of 10 kJ/mol changes one eightfold at 300 °C. The shared entropies' error can be tenfold too, and isn't in the spread."}, "known_errors": ["Against measurements on small molecules, ωB97M-V missed three of our five marks. Its reaction enthalpies are off by 7 kJ/mol on average (8%) in 27 cases with no transition metal, which passed, and by 20 (24%) in 14 with one, which missed. Its 16 rates of abstraction are off threefold on average, which passed. Its 12 other rates are off twentyfold, and their changes between like cases by 106%, which missed. The worst are its only two of transition metals: Ti(NMe2)4 with NH3 is ten million times too slow, for no known reason, and Fe(CO)4 with H2, which changes spin, 20,000 times too fast. Its 20 activation energies are off by 7 kJ/mol (42%), which missed. In that order CCSD(T), which lacks that Ti case, is off by 6%, 16%, elevenfold, eightfold and 21%. Four more cases have no calculated rate. Nearly all the rates are of silanes and germanes, and none is of Mo, W, Ru, Rh or Ir, nor of an exchange between centres, a silylation, an addition to an oxo or a transfer of O.", "In 47 random cases with a rate, most of them small, a separate search from other random starts gave one over ten times higher in 1 (2%), by 300,000 times, and over ten times lower in 2.", "DFT refines only the potential's lowest saddle for a stage, unless that fails. "], "molecules": {"Al(CH3)2Cl": {"spin": "singlet", "reacting_bonds": ["Al–C 1.94 Å, order 1.10"], "charges_e": ["Al +0.58"], "dipole_D": 2.18, "symmetry_number": 2}, "AlCl3": {"spin": "singlet", "reacting_bonds": ["Al–Cl 2.07 Å, order 1.27"], "charges_e": ["Al +0.54"], "dipole_D": 0.0, "symmetry_number": 6}, "Al(CH3)Cl2": {"spin": "singlet", "reacting_bonds": ["Al–Cl 2.09 Å, order 1.21", "Al–C 1.93 Å, order 1.13"], "charges_e": ["Al +0.56"], "dipole_D": 2.13, "symmetry_number": 2}}, "reaction_enthalpy_at_298_K_kJ_mol": {"ωB97M-V": -18.6, "PW6B95-D3(BJ)": -18.8, "PBE0-D3(BJ)": -18.9, "r²SCAN-D4": -18.2, "CCSD(T)": -17.2, "range": "1.7 kJ/mol, 9% of their mean size", "signs": "agree"}, "of_which_zero_point_kJ_mol": 1.1, "reaction_entropy_at_298_K_J_mol_K": 10.6, "ωB97M-V_reaction_free_energy_at_1_bar_kJ_mol": {"100 °C": -22.6, "200 °C": -23.6, "300 °C": -24.7, "400 °C": -25.7}, "paths": [{"whole_spin": "singlet", "tries": 64, "path": "The lowest found. A lower one may exist.", "stages": [{"no_barrier": "On the potential the free reactants can fall together into an intermediate with both the old and the new bonds with no barrier. ωB97X-D3(BJ) single points at 23 places on that approach, from +1 to -141 kJ/mol over those molecules in their lowest spins, show none over 4 kJ/mol, though one between two of them wouldn't show, and that functional and basis tend to bind more than ωB97M-V does."}, {"no_barrier": "On the potential the free products can fall together into an intermediate with both the old and the new bonds with no barrier. ωB97X-D3(BJ) single points at 22 places on that approach, from +1 to -121 kJ/mol over those molecules in their lowest spins, show none over 4 kJ/mol, though one between two of them wouldn't show, and that functional and basis tend to bind more than ωB97M-V does."}], "lowest_complexes_found": [{"what": "the products' complex", "enthalpy_over_the_free_reactants_at_298_K_kJ_mol": {"ωB97M-V": -146.2, "PW6B95-D3(BJ)": -150.1, "PBE0-D3(BJ)": -151.5, "r²SCAN-D4": -147.6, "range": "5.3 kJ/mol, 4% of their mean size", "signs": "agree"}, "entropy_at_298_K_J_mol_K": -172.4, "parting": ["Al–C 4.24 Å, order 0.00", "Al–Cl 2.28 Å, order 0.66"], "forming": ["Al–Cl 2.28 Å, order 0.67", "Al–C 1.92 Å, order 1.17"], "other_bonds_between_the_two": ["Al–Cl 2.27 Å, order 0.67"], "charge_on_the_first_reactants_atoms_e": -0.09}, {"what": "the reactants' complex", "enthalpy_over_the_free_reactants_at_298_K_kJ_mol": {"ωB97M-V": -135.4, "PW6B95-D3(BJ)": -139.1, "PBE0-D3(BJ)": -140.3, "r²SCAN-D4": -136.5, "range": "4.9 kJ/mol, 4% of their mean size", "signs": "agree"}, "entropy_at_298_K_J_mol_K": -173.1, "parting": ["Al–C 1.93 Å, order 1.15", "Al–Cl 2.23 Å, order 0.76"], "forming": ["Al–Cl 2.33 Å, order 0.56", "Al–C 4.09 Å, order 0.00"], "other_bonds_between_the_two": ["Cl–Al 2.23 Å, order 0.76"], "charge_on_the_first_reactants_atoms_e": 0.08}, {"what": "an intermediate with both the old and the new bonds", "enthalpy_over_the_free_reactants_at_298_K_kJ_mol": {"ωB97M-V": -105.2, "PW6B95-D3(BJ)": -110.8, "PBE0-D3(BJ)": -114.1, "r²SCAN-D4": -111.7, "range": "8.9 kJ/mol, 8% of their mean size", "signs": "agree"}, "entropy_at_298_K_J_mol_K": -180.6, "parting": ["Al–C 2.13 Å, order 0.58", "Al–Cl 2.24 Å, order 0.72"], "forming": ["Al–Cl 2.28 Å, order 0.63", "Al–C 2.06 Å, order 0.70"], "other_bonds_between_the_two": ["Al–Al 2.75 Å, order 0.16"], "charge_on_the_first_reactants_atoms_e": 0.06}]}], "rates": {"no_saddle": "The methods enter only by the reaction's free energy, so their agreement says nothing of the rate's error.", "°C": [100, 200, 300, 400], "log10_rate_constant_cm3_per_molecule_and_s": {"hard spheres": [-9.5, -9.5, -9.4, -9.4]}, "ωB97M-V_log10_chance_per_collision": [0.0, 0.0, 0.0, 0.0], "ωB97M-V_limited_at_300_°C_by": "the reactants' meeting, so this is only a ceiling, and the need to line up can make the real rate far lower"}, "run_times": ["search over shapes, conformers and spins, with the learned potential OrbMol-v2, 3 runs (4 to 10 atoms): 13 to 28 s each on 4 vCPUs (AMD EPYC).", "ωB97X-D3(BJ) relaxations and vibrations, and single points in four functionals, in PySCF, 3 runs (4 to 10 atoms): 68 to 141 s each on 4 vCPUs (AMD EPYC).", "search for a reaction's path, with the learned potential OrbMol-v2 (14 atoms): 279 s on 16 vCPUs (AMD EPYC).", "ωB97X-D3(BJ) single points along a path, in PySCF, 2 runs (14 atoms): 274 to 421 s each on 8 vCPUs (AMD EPYC).", "ωB97X-D3(BJ) relaxation of a complex, its vibrations, and single points in four functionals, in PySCF, 3 runs (14 atoms): 796 to 1,152 s each on 8 vCPUs (AMD EPYC, Intel Xeon).", "CCSD(T) in a triple-zeta basis, and MP2 in that and a quadruple-zeta one, in PySCF, 2 runs (7 to 10 atoms): 114 to 167 s each on 8 vCPUs (AMD EPYC).", "CCSD(T) in a triple-zeta basis, and MP2 in that and a quadruple-zeta one, in PySCF (4 atoms): 81 s on 4 vCPUs (AMD EPYC)."]}